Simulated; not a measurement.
{"material": "P4/mmm NbIr(110) on Cmcm BaPdS₂(110)", "family": "metals on semiconductors and insulators", "design": {"substrate": "BaPdS2", "film": "NbIr", "fit": 1}, "method": "One abrupt interface between two stoichiometric slabs in vacuum, at 0 K, with the film strained to the substrate. Indices are on the axes of each space group's standard setting. Each crystal was relaxed beforehand in r²SCAN+rVV10 in VASP. The learned potential PET-MAD ranked its faces and endings, and with D3 chose the arrangement, and but for magnetic metals and some other magnets set the film's thinning and inner displacements and each slab's far face, which DFT holds as they are. r²SCAN+rVV10 in our DFT code (PAW, 480 eV, dipole correction) relaxed up to 6 Å on each side of the interface, and the same atoms of each slab alone, for up to three pairs of endings. The values are those of the pair with the highest work of separation less the cost of its two cuts, which is the potential's less what the bare slabs gain in DFT. Band edges are those of the unstrained bulk crystals in HSE06, plus any spin–orbit shift from r²SCAN in VASP, lined up by the atoms' potentials in each slab's middle, and followed to the interface along any field there.", "check_against_measurements": {"summary": "The barriers were compared with published measurements on 249 pairs, whatever face was measured and with a pair's two barriers related by its measured gap, and were 0.45 eV off for electrons and 0.53 for holes (root mean square), with the largest misses on wide gaps. Their differences between two substrates under one metal beat predicting none, though for electrons only narrowly without the gaps of over 5 eV, but those between two metals on one substrate didn't: they were 0.44 eV off against 0.38, though 70% of those measured at 0.2 eV or more had the right sign. The works were compared with those of 62 pairs, mostly from liquid drops on ceramics or glass and then raised by 28% (the median by which the solid metals' calculated surface energies exceed their liquids' measured surface tensions), and were 0.76 J/m² too high on average, most of all on nitrides, SiC and diamond, and their differences were worse than predicting none (1.04 against 0.54 J/m²). The dipole is unchecked. Where two metals' barriers were calculated to differ by 0.65 eV or more, the measured difference was typically a third of that, so a ranking of metals is the calculation's, and may not hold in real contacts. The 25 electron barriers that were calculated at 0.6 eV or less, with 1.5 eV or more for holes, were 0.5 eV too low on average. About a fifth of the library was added after this comparison: most of its magnets, ordered alloys and semimetals, every crystal of over 24 atoms, and those with Pr, Nd or a noble gas. Eleven electron barriers with those metals, seven of them Cr's, were then 0.77 eV off, or 0.43 without Cr on BN, which was 2.2 eV too low. Three more were stopped unfinished.", "properties": {"electron barrier": {"bar": "missed, with an error in a change of substrate of 0.63 eV, against a bar of 0.40 and 1.31 for predicting no change", "least_change_taken_as_resolved": "0.65 eV"}, "hole barrier": {"bar": "missed, with an error in a change of substrate of 0.80 eV, against a bar of 0.40 and 1.71 for predicting no change", "least_change_taken_as_resolved": "0.8 eV"}}, "failed": {"a barrier's change between two metals on one substrate": "an error of 0.44 eV, against a bar of 0.40 and 0.38 for predicting no change", "work of separation": "an error in a change of 1.04 J/m², against a bar of 0.45 and 0.54 for predicting no change"}}, "known_limit": "Against measurements of liquid metals on crystals with a gap, this method's works of separation did worse than predicting no change. They are those of ideal, clean faces, and can be many times the measured ones, above all on diamond, SiC and nitrides.", "warnings": ["Nothing tests how far the two crystals would react in time, or whether this interface could be grown. Other faces, endings or oxygen contents can give very different values."], "caution": "Some of these results are doubtful; see the notes after them.", "substrate": {"formula": "BaPdS2", "space_group": "Cmcm", "lattice_lengths_A": [6.777, 10.667, 5.605], "face": "(110)", "cells_in_the_ending": 1, "outer_planes_before_relaxing": "BaS, S at 1.2 Å, Pd₂ at 2.0 Å, S at 2.8 Å", "on_the_relaxed_bare_face": "each element's outermost atom lies at a depth of 0.0 Å for S, 0.2 Å for Ba and 1.9 Å for Pd", "hse06_gap_eV": 1.2, "r2scan_rvv10_gap_without_spin_orbit_coupling_eV": 0.33, "spin_orbit_coupling_included": true, "bare_ionisation_energy_eV": 4.14, "bare_electron_affinity_eV": 2.94}, "film": {"formula": "NbIr", "space_group": "P4/mmm", "lattice_lengths_A": [2.853, 2.853, 3.857], "face": "(110)", "cells_in_the_ending": 1, "outer_planes_before_relaxing": "NbIr, NbIr at 2.0 Å", "on_the_relaxed_bare_face": "each element's outermost atom lies at a depth of 0.0 Å for Nb and 0.4 Å for Ir", "note": "The lattice lengths are the unstrained crystal's, and the bare levels the strained film's.", "bare_work_function_eV": 4.5}, "fit": "7 cells of NbIr(110) on 3 of BaPdS₂(110), with [1-12] along [1-12], in 106.2 Å² and 180 atoms; the film is strained by +1.7% and −4.1% in the plane and +0.7% along its normal", "values": {"electron_barrier_eV": -0.09, "hole_barrier_eV": 1.3, "work_of_separation_J_per_m2": 2.51, "shortest_distance_across_A": 2.31, "interface_dipole_eV": 1.65}, "standard_errors": {"electron_barrier_eV": 0.2, "hole_barrier_eV": 0.2, "interface_dipole_eV": 0.2}, "definitions": {"electron_barrier_eV": "The substrate's conduction edge less the Fermi level.", "hole_barrier_eV": "The Fermi level less the substrate's valence edge.", "work_of_separation_J_per_m2": "The energy to part the interface into two relaxed slabs, with the film still strained.", "shortest_distance_across_A": "The shortest distance between an atom of the substrate and one of the film.", "interface_dipole_eV": "How far joining raises the film's levels against the substrate's, from where a common vacuum level puts them.", "standard_errors": "Rough allowances for tied endings, a field in a slab, charge in r²SCAN's bands or a semimetal's gap on the k-mesh. They aren't statistical, and leave out the method's own error."}, "search": ["the learned potential PET-MAD, with D3's dispersion, relaxed 32 placings, and has a work of separation of 2.58 J/m² for this one", "BaPdS₂ ends, before relaxing and in one cell of its face, in BaS, S at 1.2 Å, Pd₂ at 2.0 Å, S at 2.8 Å", "NbIr ends, before relaxing and in one cell of its face, in NbIr, NbIr at 2.0 Å", "NbIr's (110) is (100) on the fcc-like axes that are often used for it"], "other_endings": [], "bonding": "shortest distance across 2.31 Å (Ir–S, the film's atom first); contacts within 1.17 times their covalent radii and 0.7 Å of both atoms' shortest: Ir–S 5.6 per nm² at 2.31–2.41 Å, Nb–S 10.4 per nm² at 2.42–2.53 Å, Ir–Pd 2.8 per nm² at 2.64–2.76 Å, Nb–Pd 6.6 per nm² at 2.69–3.08 Å, Ir–Ba 0.9 per nm² at 3.49 Å", "structure": {"cell_A": [[5.605, 6.319, 0.0], [-11.21, 6.319, 0.0], [0.0, 0.0, 48.0]], "symbols": "Ba S S Pd Pd S S Ba Ba S S Pd Pd S S Ba Ba S S Pd Pd S S Ba Ba S S Pd Pd S S Ba Ba S S Pd Pd S S Ba Ba S S Pd Pd S S Ba Ba S S Pd Pd S S Ba Ba S S Pd Pd S S Ba Ba S S Pd Pd S S Ba Ba S S Pd Pd S S Ba Ba S S Pd Pd S S Ba Ba S S Pd Pd S S Ba Nb Ir Nb Ir Nb Ir Nb Ir Nb Ir Nb Ir Nb Ir Nb Ir Nb Ir Nb Ir Nb Ir Nb Ir Nb Ir Nb Ir Nb Ir Nb Ir Nb Ir Nb Ir Nb Ir Nb Ir Nb Ir Nb Ir Nb Ir Nb Ir Nb Ir Nb Ir Nb Ir Nb Ir Nb Ir Nb Ir Nb Ir Nb Ir Nb Ir Nb Ir Nb Ir Nb Ir Nb Ir Nb Ir Nb Ir Nb Ir Nb Ir Nb Ir", "substrate_atoms": 96, "positions_from_the_learned_potential_A": [[-1.4, 7.45, 7.47], [-7.01, 4.35, 7.26], [-9.81, 6.27, 8.29], [-2.81, 10.83, 9.14], [-5.59, 10.82, 9.13], [-1.4, 9.11, 10.01], [-4.2, 10.91, 11.08], [-4.2, 7.7, 11.19], [-7.01, 4.12, 12.89], [-1.4, 7.26, 12.98], [-4.2, 9.0, 14.09], [-2.8, 7.27, 14.89], [-5.6, 7.27, 14.89], [-7.01, 5.54, 15.7], [-4.2, 7.27, 16.8], [-4.2, 10.42, 16.89], [-1.4, 6.81, 18.61], [-1.4, 9.95, 18.7], [-4.2, 11.68, 19.81], [-2.8, 9.95, 20.61], [-5.6, 9.95, 20.61], [-1.4, 8.22, 21.42], [-4.2, 9.96, 22.52], [-4.2, 6.78, 22.61], [-1.54, 9.56, 24.16], [-7.09, 6.3, 25.05], [-4.21, 8.84, 25.67], [-3.55, 8.12, 27.95], [-6.23, 7.9, 26.91], [-7.79, 5.24, 28.65], [-5.54, 9.08, 28.8], [-4.6, 11.97, 26.71], [-7.0, 7.45, 7.47], [-7.01, 10.67, 7.26], [1.4, 6.27, 8.29], [2.8, 4.51, 9.14], [0.01, 4.5, 9.13], [-7.0, 9.11, 10.01], [1.4, 4.59, 11.08], [-9.81, 7.7, 11.19], [-7.01, 10.44, 12.89], [-7.01, 7.26, 12.98], [1.4, 2.68, 14.09], [-8.41, 7.27, 14.89], [-0.0, 0.95, 14.89], [4.2, 5.54, 15.7], [-9.81, 7.27, 16.8], [1.4, 4.1, 16.89], [-7.01, 6.81, 18.61], [-7.01, 9.95, 18.7], [1.4, 5.36, 19.81], [2.8, 3.63, 20.61], [0.0, 3.63, 20.61], [-7.01, 8.22, 21.42], [1.4, 3.64, 22.52], [-9.81, 6.78, 22.61], [-6.99, 9.47, 24.15], [4.27, 6.17, 24.57], [1.54, 2.43, 25.93], [-8.61, 8.46, 28.12], [0.01, 2.77, 27.64], [3.69, 5.59, 28.67], [-1.53, 2.74, 29.3], [1.74, 5.54, 26.36], [-1.4, 1.13, 7.47], [-1.4, 4.35, 7.26], [-4.2, 6.27, 8.29], [-2.81, 4.51, 9.14], [-5.59, 4.5, 9.13], [-1.4, 2.8, 10.01], [-4.2, 4.59, 11.08], [1.4, 7.7, 11.19], [-1.4, 4.12, 12.89], [-1.4, 0.94, 12.98], [-4.2, 2.68, 14.09], [2.8, 7.27, 14.89], [-0.0, 7.27, 14.89], [-1.4, 5.54, 15.7], [1.4, 7.27, 16.8], [-4.2, 4.1, 16.89], [4.2, 6.81, 18.61], [-1.4, 3.63, 18.7], [-4.2, 5.36, 19.81], [-2.8, 3.63, 20.61], [-5.6, 3.63, 20.61], [-1.4, 1.9, 21.42], [-4.2, 3.64, 22.52], [1.4, 6.78, 22.61], [-1.42, 3.12, 24.3], [-1.04, 6.28, 24.58], [1.24, 8.6, 25.64], [-2.84, 2.54, 27.41], [-0.65, 7.49, 26.63], [-2.19, 6.1, 27.7], [-0.14, 8.63, 28.63], [-4.98, 5.04, 27.07], [-0.45, 6.1, 40.74], [1.11, 3.66, 40.59], [1.5, 5.45, 38.64], [-0.9, 4.11, 38.62], [-0.5, 5.94, 36.58], [1.1, 3.67, 36.58], [1.63, 5.44, 34.56], [-0.9, 4.07, 34.58], [-0.36, 5.8, 32.66], [1.08, 3.4, 32.43], [1.83, 5.34, 30.35], [-0.67, 4.57, 30.42], [-4.45, 7.01, 40.74], [-2.89, 4.56, 40.59], [-2.51, 6.36, 38.64], [-4.9, 5.01, 38.62], [-4.51, 6.84, 36.58], [-2.9, 4.57, 36.58], [-2.54, 6.38, 34.65], [-4.93, 5.06, 34.5], [-4.68, 6.93, 32.48], [-2.86, 4.8, 32.44], [-2.63, 6.43, 30.03], [-4.85, 5.19, 30.54], [-8.46, 7.91, 40.74], [-6.9, 5.46, 40.59], [-6.51, 7.26, 38.64], [-8.91, 5.91, 38.62], [-8.51, 7.75, 36.58], [-6.91, 5.48, 36.58], [-6.52, 7.28, 34.6], [-8.93, 5.9, 34.53], [-8.34, 7.6, 32.45], [-6.94, 5.42, 32.4], [-6.63, 7.12, 29.83], [-9.14, 5.88, 30.46], [-1.25, 2.49, 40.74], [-10.9, 6.36, 40.59], [0.7, 1.84, 38.64], [3.9, 6.82, 38.62], [-1.3, 2.33, 36.58], [-10.91, 6.38, 36.58], [0.73, 1.86, 34.6], [3.91, 6.98, 34.49], [-1.47, 2.57, 32.36], [-10.92, 6.64, 32.45], [0.83, 1.86, 30.1], [3.91, 7.06, 30.56], [-5.25, 3.39, 40.74], [1.91, 7.27, 40.59], [-3.31, 2.75, 38.64], [-0.1, 7.72, 38.62], [-5.31, 3.23, 36.58], [1.9, 7.28, 36.58], [-3.41, 2.83, 34.49], [-0.09, 7.69, 34.55], [-5.34, 3.18, 32.42], [1.91, 7.3, 32.44], [-3.83, 2.82, 30.1], [-0.15, 7.4, 30.62], [-3.65, 10.62, 40.74], [-2.09, 8.17, 40.59], [-1.71, 9.97, 38.64], [-4.1, 8.62, 38.62], [-3.71, 10.45, 36.58], [-2.1, 8.19, 36.58], [-1.66, 9.94, 34.47], [-4.11, 8.67, 34.53], [-3.7, 10.46, 32.46], [-2.14, 7.95, 32.49], [-1.56, 9.78, 30.29], [-4.03, 8.64, 30.57], [3.56, 5.2, 40.74], [-6.1, 9.07, 40.59], [-5.71, 10.87, 38.64], [-8.11, 9.52, 38.62], [3.5, 5.04, 36.58], [-6.11, 9.09, 36.58], [-5.78, 10.96, 34.48], [-8.1, 9.49, 34.51], [3.49, 5.06, 32.5], [-6.06, 9.15, 32.46], [-5.94, 11.06, 30.37], [-8.1, 9.33, 30.61]], "relaxed_positions_A": [[-1.4, 7.45, 7.47], [-7.01, 4.35, 7.26], [-9.81, 6.27, 8.29], [-2.81, 10.83, 9.14], [-5.59, 10.82, 9.13], [-1.4, 9.11, 10.01], [-4.2, 10.91, 11.08], [-4.2, 7.7, 11.19], [-7.01, 4.12, 12.89], [-1.4, 7.26, 12.98], [-4.2, 9.0, 14.09], [-2.8, 7.27, 14.89], [-5.6, 7.27, 14.89], [-7.01, 5.54, 15.7], [-4.2, 7.27, 16.8], [-4.2, 10.42, 16.89], [-1.4, 6.81, 18.61], [-1.4, 9.95, 18.7], [-4.2, 11.68, 19.81], [-2.8, 9.95, 20.61], [-5.6, 9.95, 20.61], [-1.4, 8.22, 21.42], [-4.2, 9.96, 22.52], [-4.2, 6.78, 22.61], [-1.56, 9.53, 24.2], [-7.2, 6.32, 25.05], [-4.28, 8.8, 25.69], [-3.46, 8.2, 27.93], [-6.33, 7.88, 26.94], [-7.8, 5.25, 28.7], [-5.47, 8.99, 28.77], [-4.49, 12.14, 26.73], [-7.0, 7.45, 7.47], [-7.01, 10.67, 7.26], [1.4, 6.27, 8.29], [2.8, 4.51, 9.14], [0.01, 4.5, 9.13], [-7.0, 9.11, 10.01], [1.4, 4.59, 11.08], [-9.81, 7.7, 11.19], [-7.01, 10.44, 12.89], [-7.01, 7.26, 12.98], [1.4, 2.68, 14.09], [-8.41, 7.27, 14.89], [0.0, 0.95, 14.89], [4.2, 5.54, 15.7], [-9.81, 7.27, 16.8], [1.4, 4.1, 16.89], [-7.01, 6.81, 18.61], [-7.01, 9.95, 18.7], [1.4, 5.36, 19.81], [2.8, 3.63, 20.61], [0.0, 3.63, 20.61], [-7.01, 8.22, 21.42], [1.4, 3.64, 22.52], [-9.81, 6.78, 22.61], [-7.02, 9.46, 24.21], [4.42, 6.23, 24.53], [1.38, 2.71, 26.15], [-8.67, 8.66, 28.22], [0.3, 3.8, 28.12], [3.71, 5.51, 28.67], [-1.45, 2.51, 29.29], [1.93, 5.77, 26.27], [-1.4, 1.13, 7.47], [-1.4, 4.35, 7.26], [-4.2, 6.27, 8.29], [-2.81, 4.51, 9.14], [-5.59, 4.5, 9.13], [-1.4, 2.8, 10.01], [-4.2, 4.59, 11.08], [1.4, 7.7, 11.19], [-1.4, 4.12, 12.89], [-1.4, 0.94, 12.98], [-4.2, 2.68, 14.09], [2.8, 7.27, 14.89], [0.0, 7.27, 14.89], [-1.4, 5.54, 15.7], [1.4, 7.27, 16.8], [-4.2, 4.1, 16.89], [4.2, 6.81, 18.61], [-1.4, 3.63, 18.7], [-4.2, 5.36, 19.81], [-2.8, 3.63, 20.61], [-5.6, 3.63, 20.61], [-1.4, 1.9, 21.42], [-4.2, 3.64, 22.52], [1.4, 6.78, 22.61], [-1.33, 3.17, 24.39], [-1.01, 6.34, 24.58], [1.3, 8.75, 25.64], [-2.78, 2.53, 27.46], [-0.57, 7.54, 26.64], [-2.15, 6.16, 27.68], [-0.09, 8.57, 28.68], [-4.98, 5.1, 27.1], [-0.5, 6.02, 40.79], [1.06, 3.57, 40.63], [1.45, 5.37, 38.69], [-0.95, 4.02, 38.67], [-0.55, 5.86, 36.63], [1.05, 3.59, 36.63], [1.57, 5.36, 34.62], [-0.97, 3.94, 34.58], [-0.34, 5.71, 32.67], [1.02, 3.3, 32.48], [1.73, 5.17, 30.21], [-0.87, 4.45, 30.46], [-4.5, 6.92, 40.79], [-2.94, 4.48, 40.63], [-2.55, 6.27, 38.69], [-4.95, 4.93, 38.67], [-4.55, 6.76, 36.63], [-2.95, 4.49, 36.63], [-2.54, 6.29, 34.67], [-4.95, 5.02, 34.52], [-4.71, 6.88, 32.49], [-2.89, 4.74, 32.49], [-2.65, 6.33, 30.05], [-4.89, 5.15, 30.59], [-8.5, 7.82, 40.79], [-6.94, 5.38, 40.63], [-6.56, 7.17, 38.69], [-8.95, 5.83, 38.67], [-8.56, 7.66, 36.63], [-6.96, 5.39, 36.63], [-6.58, 7.2, 34.65], [-8.97, 5.83, 34.58], [-8.41, 7.47, 32.45], [-6.97, 5.35, 32.45], [-6.69, 7.13, 29.9], [-9.18, 5.68, 30.52], [-1.3, 2.41, 40.79], [-10.95, 6.28, 40.63], [0.65, 1.76, 38.69], [3.86, 6.73, 38.67], [-1.35, 2.25, 36.63], [-10.96, 6.3, 36.63], [0.69, 1.76, 34.62], [3.87, 6.93, 34.51], [-1.5, 2.47, 32.33], [-10.98, 6.52, 32.5], [0.79, 1.76, 30.17], [3.84, 6.85, 30.61], [-5.3, 3.31, 40.79], [1.86, 7.18, 40.63], [-3.36, 2.66, 38.69], [-0.15, 7.63, 38.67], [-5.35, 3.15, 36.63], [1.85, 7.2, 36.63], [-3.48, 2.76, 34.51], [-0.14, 7.6, 34.58], [-5.39, 3.12, 32.47], [1.88, 7.25, 32.48], [-3.78, 2.79, 30.14], [-0.15, 7.35, 30.64], [-3.7, 10.53, 40.79], [-2.14, 8.09, 40.63], [-1.75, 9.88, 38.69], [-4.15, 8.54, 38.67], [-3.75, 10.37, 36.63], [-2.15, 8.1, 36.63], [-1.68, 9.85, 34.55], [-4.14, 8.57, 34.6], [-3.69, 10.31, 32.56], [-2.15, 7.85, 32.5], [-1.57, 9.75, 30.29], [-4.06, 8.6, 30.59], [3.51, 5.12, 40.79], [-6.14, 8.99, 40.63], [-5.76, 10.79, 38.69], [-8.15, 9.44, 38.67], [3.45, 4.95, 36.63], [-6.15, 9.0, 36.63], [-5.84, 10.89, 34.53], [-8.14, 9.4, 34.54], [3.39, 4.99, 32.54], [-6.1, 9.1, 32.54], [-5.95, 10.86, 30.35], [-8.12, 9.27, 30.72]], "largest_force_eV_per_A": 0.046}, "notes_on_the_results": {"warnings": ["The Fermi level has reached r²SCAN's own conduction band, whose carriers hold it back, so the barriers are less sure. The edges are read just behind the relaxed atoms.", "A negative barrier's size isn't reliable, since the edges were corrected after the charge had settled, and the k-mesh misses the band's extremum. It means that there is little or no barrier, and that the other is about the gap.", "The joined cell has rearranged, moving an atom of Pd in BaPdS₂ by 4.2 Å, and another search could end elsewhere.", "The crystals have begun to react or mix, and the values include that. These atoms have lost at least half of their shortest bonds to their own crystal, and are bonded to the other: 3 S of BaPdS₂ (from Pd to Ir), 2 Pd of BaPdS₂ (from S to Ir) and 1 Pd of BaPdS₂ (from S to Nb)."]}, "run_times": ["structure search with the learned potential PET-MAD and D3 (180 atoms): 602 s on 16 vCPUs (AMD EPYC).", "r²SCAN+rVV10 potentials and edges of a bulk crystal in our DFT code (8 atoms): 9 s on 16 vCPUs (Intel Xeon).", "HSE06 band edges of a bulk crystal in our DFT code (8 atoms): 12 s on 16 vCPUs (AMD EPYC).", "r²SCAN+rVV10 relaxation of a slab in our DFT code, 3 runs (84 to 180 atoms): 180 to 2,490 s each on 16 vCPUs (Intel Xeon).", "r²SCAN+rVV10 single point of a slab in our DFT code (180 atoms): 502 s on 60 vCPUs (Intel Xeon).", "r²SCAN+rVV10 single point of a slab in our DFT code, 2 runs (84 to 96 atoms): 181 to 351 s each on 16 vCPUs (Intel Xeon)."]}